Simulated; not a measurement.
{"series": "Local modes of Y_Hf–H_i in polar orthorhombic HfO₂, by charge", "what_changes": "the charge", "about": "These values are gathered from the members' own records, and the series may have further members that aren't given here. A pair of members is compared in the methods that have both. The methods disagree on it if two put it in opposite orders, each by more than any stated margin, and it's otherwise too close to tell if one is within that margin. Signs are counted likewise. A percentage is null where the mean size is within the margin. Agreement between methods doesn't show that they're right.", "quantities": [{"quantity": "the harmonic wavenumber of the highest local vibrational mode of the defect's light atoms and their neighbours, in cm⁻¹", "methods_and_checks": ["Plane-wave PAW DFT in VASP, by finite displacements, in cells of 64 to 224 sites. Each method relaxes the defect itself, on one fixed lattice. A mode counts as local only outside the host's phonon bands, so a defect with none may still vibrate faster than one whose mode lies in a gap between them. Another method's value is for the mode that is highest in r²SCAN, though it may not be that method's own highest. It's r²SCAN's value times their ratio, which may be from a smaller cell or fewer k-points. A small v is a vacancy. For modes of H, r²SCAN passed a check against 43 measured lines, mostly stretches, in Si, Ge, III–V and II–VI compounds and oxides. Taking the anharmonic fundamental where one is given, it was 3.3% off on average and 12% at worst, and its changes between defects in one host were 15% off, with the right sign in all 61 that were over 3%. Ten of those stretches have only a harmonic value, which was 5% too high on average. With the same anharmonic shifts, HSE06 was about 4% off (mostly too high), PBEsol 6% (mostly too low) and RPBE 3%."], "members": [{"member": "-2", "note": "In r²SCAN it lies 91% above the host's phonon bands. The light atom with the largest share is H (98%), which is nearest to Hf at 1.99 Å and Hf at 2.07 Å.", "r²SCAN": 1502.0, "HSE06": 1493.0, "PBEsol": 1447.0, "RPBE": 1494.0}, {"member": "0", "note": "In r²SCAN it lies 356% above the host's phonon bands. The light atom with the largest share is H (94%), which is nearest to O at 0.97 Å and Hf at 2.41 Å.", "r²SCAN": 3588.0, "HSE06": 3662.0, "PBEsol": 3376.0, "RPBE": 3497.0}, {"member": "+1", "note": "In r²SCAN it lies 358% above the host's phonon bands. The light atom with the largest share is H (94%), which is nearest to O at 0.97 Å and Hf at 2.42 Å.", "r²SCAN": 3605.0, "HSE06": 3673.0}], "agreement": {"margin": 10.0, "all methods": {"on_each_member's_sign": {"agree": 3, "disagree": 0}, "on_each_pair's_order": {"agree": 3, "disagree": 0}}, "HSE06 against r²SCAN": {"on_each_member's_sign": {"agree": 3, "disagree": 0}, "on_each_pair's_order": {"agree": 3, "disagree": 0}, "mean_difference": 44.3, "mean_absolute_difference_as_percent_of_the_mean_size": 1.7, "mean_absolute_difference_in_changes_between_members_as_percent_of_their_mean_size": 3.9}, "PBEsol against r²SCAN": {"on_each_member's_sign": {"agree": 2, "disagree": 0}, "on_each_pair's_order": {"agree": 1, "disagree": 0}, "mean_difference": -134.0, "mean_absolute_difference_as_percent_of_the_mean_size": 5.2, "mean_absolute_difference_in_changes_between_members_as_percent_of_their_mean_size": 7.5}, "RPBE against r²SCAN": {"on_each_member's_sign": {"agree": 2, "disagree": 0}, "on_each_pair's_order": {"agree": 1, "disagree": 0}, "mean_difference": -49.5, "mean_absolute_difference_as_percent_of_the_mean_size": 1.9, "mean_absolute_difference_in_changes_between_members_as_percent_of_their_mean_size": 4.0}}}]}